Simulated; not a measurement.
{"series": "Core-level shifts of the host's atoms around an interstitial guest next to an interstitial N in monoclinic HfO₂", "what_changes": "the guest and the charge, and with them at times the shape or the kind of site", "about": "These values are gathered from the members' own records, and the series may have further members that aren't given here. A pair of members is compared in the methods that have both. The methods disagree on it if two put it in opposite orders, each by more than any stated margin, and it's otherwise too close to tell if one is within that margin. Signs are counted likewise. A percentage is null where the mean size is within the margin. Agreement between methods doesn't show that they're right.", "quantities": [{"quantity": "the O 1s shift of any O that is bonded to H, or else of the defect's own O, or else of the one whose bonds it changes most, or if our count of bonds finds none, of the one within 5.5 Å that has the largest initial-state shift, against its own site in the perfect crystal (or, if it's on none, the mean of the sites), in eV", "methods_and_checks": ["Each is a ΔSCF shift in VASP, with a whole core hole, on r²SCAN's structure in a cell of 144 sites, and is positive for a higher binding energy. A small v is a vacancy. This method missed its lab check: r²SCAN's shifts of hosts' atoms were a mean 56% off those measured for the same bonds at surfaces, at interfaces and in films, mostly too large at charged defects and too small at neutral ones, and its shifts of guests were 89% off. That of Si–H in silicon had the wrong sign, and no metal's line was checked."], "members": [{"member": "N_i–N_i(+2)", "note": "The O is on or near a site of its own, 1.3 Å from the nearest part of the defect, and has 1 N at 1.31 Å and 3 Hf at 2.12 to 2.72 Å. The site of O that holds N and O is of kind 2 of 2, which has 3 Hf at 2.04 to 2.14 Å in the perfect crystal. With the hole the far atoms feel only part of the charge that they do of a hole in the perfect crystal (61% in r²SCAN and 74% in PBEsol). So some charge may have fallen towards that hole, or another final state may lie close by, and this shift is less sure.", "r²SCAN": 3.72, "HSE06": 3.87, "PBEsol": 3.58}, {"member": "N_i–N_i(-2)", "note": "The O is part of the defect itself, on no site of O's own or sharing one, and has 4 Hf at 2.10 to 2.57 Å, 2 N at 2.31 to 2.65 Å and 3 O at 2.39 to 2.56 Å. The empty site of O is of kind 2 of 2, which has 3 Hf at 2.04 to 2.14 Å in the perfect crystal.", "r²SCAN": -1.43, "HSE06": -1.45, "PBEsol": -1.33}], "agreement": {"margin": 0.1, "all methods": {"on_each_member's_sign": {"agree": 2, "disagree": 0}, "on_each_pair's_order": {"agree": 1, "disagree": 0}}, "HSE06 against r²SCAN": {"on_each_member's_sign": {"agree": 2, "disagree": 0}, "on_each_pair's_order": {"agree": 1, "disagree": 0}, "mean_difference": 0.065, "mean_absolute_difference_as_percent_of_the_mean_size": 3.3, "mean_absolute_difference_in_changes_between_members_as_percent_of_their_mean_size": 3.3}, "PBEsol against r²SCAN": {"on_each_member's_sign": {"agree": 2, "disagree": 0}, "on_each_pair's_order": {"agree": 1, "disagree": 0}, "mean_difference": -0.02, "mean_absolute_difference_as_percent_of_the_mean_size": 4.7, "mean_absolute_difference_in_changes_between_members_as_percent_of_their_mean_size": 4.7}}}, {"quantity": "the Hf 4f shift of the defect's own Hf, or else of the one whose bonds it changes most, or if our count of bonds finds none, of the one within 5.5 Å that has the largest initial-state shift, against its own site in the perfect crystal (or, if it's on none, the mean of the sites), in eV", "methods_and_checks": ["Each is a ΔSCF shift in VASP, with a whole core hole, on r²SCAN's structure in a cell of 144 sites, and is positive for a higher binding energy. A small v is a vacancy. This method missed its lab check: r²SCAN's shifts of hosts' atoms were a mean 56% off those measured for the same bonds at surfaces, at interfaces and in films, mostly too large at charged defects and too small at neutral ones, and its shifts of guests were 89% off. That of Si–H in silicon had the wrong sign, and no metal's line was checked. In our tests on a few gas molecules, this PAW file for Hf, with its frozen core, made Hf 4f shifts from the HfO₂ molecule's line about 0.3 eV (19%) larger than all-electron ΔSCF's in PySCF."], "members": [{"member": "N_i–N_i(+2)", "note": "The Hf is on or near a site of its own, 2.7 Å from the nearest part of the defect, and has 7 O at 2.00 to 2.24 Å and 2 N at 2.74 to 2.82 Å. The site of O that holds N and O is of kind 2 of 2, which has 3 Hf at 2.04 to 2.14 Å in the perfect crystal.", "r²SCAN": 0.66, "HSE06": 0.69, "PBEsol": 0.61}, {"member": "N_i–N_i(0)", "note": "The Hf is on or near a site of its own, 2.3 Å from the nearest part of the defect, and has 7 O at 2.09 to 2.26 Å and 2 N at 2.26 to 2.72 Å.", "r²SCAN": 0.32, "HSE06": 0.34, "PBEsol": 0.28}], "agreement": {"margin": 0.1, "all methods": {"on_each_member's_sign": {"agree": 2, "disagree": 0}, "on_each_pair's_order": {"agree": 1, "disagree": 0}}, "HSE06 against r²SCAN": {"on_each_member's_sign": {"agree": 2, "disagree": 0}, "on_each_pair's_order": {"agree": 1, "disagree": 0}, "mean_difference": 0.025, "mean_absolute_difference_as_percent_of_the_mean_size": 5.1, "mean_absolute_difference_in_changes_between_members_as_percent_of_their_mean_size": 2.9}, "PBEsol against r²SCAN": {"on_each_member's_sign": {"agree": 2, "disagree": 0}, "on_each_pair's_order": {"agree": 1, "disagree": 0}, "mean_difference": -0.045, "mean_absolute_difference_as_percent_of_the_mean_size": 9.2, "mean_absolute_difference_in_changes_between_members_as_percent_of_their_mean_size": 2.9}}}]}